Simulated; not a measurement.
{"series": "Reactions with AlI3 in the gas: exchange of ligands, by its Al–I, at a precursor's CH3", "what_changes": "the precursor, which may be a fragment of one or the product of its earlier exchanges, and may never have been made", "about": "These values are gathered from the members' own records, and the series may have further members that aren't given here. A pair of members is compared in the methods that have both. The methods disagree on it if two put it in opposite orders, each by more than any stated margin, and it's otherwise too close to tell if one is within that margin. Signs are counted likewise. A percentage is null where the mean size is within the margin. Agreement between methods doesn't show that they're right.", "quantities": [{"quantity": "the reaction's enthalpy at 298 K, in kJ/mol", "methods_and_checks": ["Single points in def2-TZVPD in PySCF, on ωB97X-D3(BJ) structures (or in a few cases ωB97X-V's) that the learned potential OrbMol-v2 proposed, with harmonic thermal terms. Each is one reaction of free molecules in the gas, which was listed by rule, and the pair may react faster in another way. Against measurements on small molecules, ωB97M-V missed three of our five marks. Its reaction enthalpies are off by 7 kJ/mol on average (8%) in 27 cases with no transition metal, which passed, and by 20 (24%) in 14 with one, which missed. Its 16 rates of abstraction are off threefold on average, which passed. Its 12 other rates are off twentyfold, and their changes between like cases by 106%, which missed. The worst are its only two of transition metals: Ti(NMe2)4 with NH3 is ten million times too slow, for no known reason, and Fe(CO)4 with H2, which changes spin, 20,000 times too fast. Its 20 activation energies are off by 7 kJ/mol (42%), which missed. In that order CCSD(T), which lacks that Ti case, is off by 6%, 16%, elevenfold, eightfold and 21%. Four more cases have no calculated rate. Nearly all the rates are of silanes and germanes, and none is of Mo, W, Ru, Rh or Ir, nor of an exchange between centres, a silylation, an addition to an oxo or a transfer of O."], "members": [{"member": "Al(CH3)2Cl + AlI3 → Al(CH3)ClI + Al(CH3)I2", "ωB97M-V": -12.9, "PW6B95-D3(BJ)": -10.6, "PBE0-D3(BJ)": -12.0, "r²SCAN-D4": -13.1}, {"member": "Al(CH3)3 + AlI3 → Al(CH3)2I + Al(CH3)I2", "ωB97M-V": -31.2, "PW6B95-D3(BJ)": -28.3, "PBE0-D3(BJ)": -30.3, "r²SCAN-D4": -30.8}, {"member": "AlH(CH3)2 + AlI3 → AlH(CH3)I + Al(CH3)I2", "ωB97M-V": -26.3, "PW6B95-D3(BJ)": -23.5, "PBE0-D3(BJ)": -25.3, "r²SCAN-D4": -26.2}, {"member": "Ga(CH3)3 + AlI3 → Ga(CH3)2I + Al(CH3)I2", "ωB97M-V": -29.2, "PW6B95-D3(BJ)": -28.1, "PBE0-D3(BJ)": -28.9, "r²SCAN-D4": -30.3}, {"member": "In(CH3)3 + AlI3 → In(CH3)2I + Al(CH3)I2", "ωB97M-V": -54.7, "PW6B95-D3(BJ)": -54.4, "PBE0-D3(BJ)": -54.9, "r²SCAN-D4": -57.8}, {"member": "Pt(CH3)2(cod) + AlI3 → Pt(CH3)(cod)I + Al(CH3)I2 (cod is 1,5-cyclooctadiene, C8H12)", "note": "Its own record has doubts.", "ωB97M-V": -25.4, "PW6B95-D3(BJ)": -25.3, "PBE0-D3(BJ)": -24.1, "r²SCAN-D4": -19.7}, {"member": "Pt(MeCp)(CH3)3 + AlI3 → Pt(MeCp)(CH3)2I + Al(CH3)I2 (MeCp is methylcyclopentadienyl, C6H7)", "note": "Its own record has doubts.", "ωB97M-V": 10.9, "PW6B95-D3(BJ)": 11.2, "PBE0-D3(BJ)": 11.8, "r²SCAN-D4": 14.7}, {"member": "Ti(CH3)Cl3 + AlI3 → TiCl3I + Al(CH3)I2", "ωB97M-V": -5.2, "PW6B95-D3(BJ)": -15.8, "PBE0-D3(BJ)": -15.4, "r²SCAN-D4": -23.5}], "agreement": {"margin": 4.0, "all methods": {"on_each_member's_sign": {"agree": 8, "disagree": 0}, "on_each_pair's_order": {"agree": 20, "disagree": 1, "too_close_to_tell": 7}}, "PW6B95-D3(BJ) against ωB97M-V": {"on_each_member's_sign": {"agree": 8, "disagree": 0}, "on_each_pair's_order": {"agree": 22, "disagree": 1, "too_close_to_tell": 5}, "mean_difference": -0.1, "mean_absolute_difference_as_percent_of_the_mean_size": 10.4, "mean_absolute_difference_in_changes_between_members_as_percent_of_their_mean_size": 18.0}, "PBE0-D3(BJ) against ωB97M-V": {"on_each_member's_sign": {"agree": 8, "disagree": 0}, "on_each_pair's_order": {"agree": 23, "disagree": 0, "too_close_to_tell": 5}, "mean_difference": -0.637, "mean_absolute_difference_as_percent_of_the_mean_size": 8.0, "mean_absolute_difference_in_changes_between_members_as_percent_of_their_mean_size": 13.8}, "r²SCAN-D4 against ωB97M-V": {"on_each_member's_sign": {"agree": 8, "disagree": 0}, "on_each_pair's_order": {"agree": 21, "disagree": 1, "too_close_to_tell": 6}, "mean_difference": -1.59, "mean_absolute_difference_as_percent_of_the_mean_size": 16.7, "mean_absolute_difference_in_changes_between_members_as_percent_of_their_mean_size": 32.4}}}, {"quantity": "the enthalpy of the fastest path's highest saddle over the free reactants at 298 K, in kJ/mol", "methods_and_checks": ["Single points in def2-TZVPD in PySCF, on ωB97X-D3(BJ) structures (or in a few cases ωB97X-V's) that the learned potential OrbMol-v2 proposed, with harmonic thermal terms. Each is one reaction of free molecules in the gas, which was listed by rule, and the pair may react faster in another way. Against measurements on small molecules, ωB97M-V missed three of our five marks. Its reaction enthalpies are off by 7 kJ/mol on average (8%) in 27 cases with no transition metal, which passed, and by 20 (24%) in 14 with one, which missed. Its 16 rates of abstraction are off threefold on average, which passed. Its 12 other rates are off twentyfold, and their changes between like cases by 106%, which missed. The worst are its only two of transition metals: Ti(NMe2)4 with NH3 is ten million times too slow, for no known reason, and Fe(CO)4 with H2, which changes spin, 20,000 times too fast. Its 20 activation energies are off by 7 kJ/mol (42%), which missed. In that order CCSD(T), which lacks that Ti case, is off by 6%, 16%, elevenfold, eightfold and 21%. Four more cases have no calculated rate. Nearly all the rates are of silanes and germanes, and none is of Mo, W, Ru, Rh or Ir, nor of an exchange between centres, a silylation, an addition to an oxo or a transfer of O."], "members": [{"member": "Pt(CH3)2(cod) + AlI3 → Pt(CH3)(cod)I + Al(CH3)I2 (cod is 1,5-cyclooctadiene, C8H12)", "note": "Its own record has doubts.", "ωB97M-V": -73.1, "PW6B95-D3(BJ)": -77.0, "PBE0-D3(BJ)": -73.8, "r²SCAN-D4": -53.7}, {"member": "Pt(MeCp)(CH3)3 + AlI3 → Pt(MeCp)(CH3)2I + Al(CH3)I2 (MeCp is methylcyclopentadienyl, C6H7)", "note": "Its own record has doubts.", "ωB97M-V": 44.5, "PBE0-D3(BJ)": 43.8, "r²SCAN-D4": 50.9}], "agreement": {"margin": 4.0, "all methods": {"on_each_member's_sign": {"agree": 2, "disagree": 0}, "on_each_pair's_order": {"agree": 1, "disagree": 0}}, "PBE0-D3(BJ) against ωB97M-V": {"on_each_member's_sign": {"agree": 2, "disagree": 0}, "on_each_pair's_order": {"agree": 1, "disagree": 0}, "mean_difference": -0.7, "mean_absolute_difference_as_percent_of_the_mean_size": 1.2, "mean_absolute_difference_in_changes_between_members_as_percent_of_their_mean_size": 0.0}, "r²SCAN-D4 against ωB97M-V": {"on_each_member's_sign": {"agree": 2, "disagree": 0}, "on_each_pair's_order": {"agree": 1, "disagree": 0}, "mean_difference": 12.9, "mean_absolute_difference_as_percent_of_the_mean_size": 21.9, "mean_absolute_difference_in_changes_between_members_as_percent_of_their_mean_size": 11.1}}}]}